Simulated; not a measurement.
{"property": "segregation of a dopant, solute or vacancy to a planar fault", "host": "SiC", "host_structure": "4H", "fault": "triple Shockley stacking fault (5,3) on (0 0 0 1)", "guest": "C on a site of Si, neutral", "series": ["Guests on sites of Si at the triple Shockley stacking fault (5,3) on (0 0 0 1) in 4H-SiC"], "definition": "A segregation energy is that of the cell with the guest at a site, less that with it at the reference, 13.5 Å from the fault's middle. A negative one means that the fault binds the guest. The fault's numbers are Zhdanov's, counted towards the Si face. The record is for this charge alone, which needn't be the stable one. The perfect crystal has two unlike sites, and the reference is the lower, which is cubic. Far from the fault the hexagonal one lies 0.044 eV higher in r²SCAN, and that much of such a site's energy isn't the fault's doing.", "method": "r²SCAN in VASP 6.6.1, with plane waves and PAW, in a fixed periodic cell of 288 sites, in which the faults lie 30 Å apart and the guest 10.7 Å from its images. The learned potential PET-MAD, which knows no charge, relaxed 24 starts, with the guest or its neighbours pushed off each site. r²SCAN relaxed every atom, from each ideal site, shaken and without symmetry. It took the PAW files Si and C, and our own optimiser moved the atoms. Any Bader charges are critic2's, on VASP's grid, and any moments are within the PAW spheres. The plane waves had a cutoff of 500 eV, with Gaussian smearing of 0.01 eV, and energies are taken to zero width. The k-mesh was 2×2×1, shifted off Γ. Each final structure was run with and without spin, unless it had closed shells and a gap of over 0.4 eV, and the lower state kept. HSE06 and PBEsol repeated the main sites as single points on r²SCAN's structures, at 500 and 500 eV. The structures were scaled by 1.001 for PBEsol, which brings the pure host to that functional's own volume. HSE06 began from r²SCAN's spin, at the one k-point (¼, ¼, ¼) and with a coarser grid for the orbitals, and its energies add r²SCAN's change from those to its own mesh and grid. There is no spin–orbit coupling, and no vibration or temperature. Neighbours are listed out to 2.30 Å, or to 1.22 times the nearest one's distance if that is more. The clean fault's and the perfect crystal's values are from smaller cells, with their own meshes and cutoffs.", "known_errors": "No segregation energy has been checked against a measurement. Wider or longer cells moved ten guests' energies by 0.003 eV (3%) on average, and at most by 0.019. A search with about three times the starts, and harder shakes, changed one of 32 cases drawn at random by over 0.01 eV: an interstitial H, by 0.08. None of those guests had a lone pair. Any checks and tests that are quoted were made in another program, our DFT code, on like cells. On 33 cases in semiconductors, the two programs' segregation energies differed on average by 0.005 eV (2%) in r²SCAN and 0.004 (2%) in HSE06, and at most by 0.04 of 1.5 eV.", "segregation_energy_on_the_site_nearest_the_fault's_middle_eV": {"r2SCAN": 0.016, "HSE06": 0.019, "PBEsol": 0.023}, "agreement": "The methods agree on the sign. They span 0.007, or 36% of their mean size.", "lowest_site_near_the_fault": {"height_ang": 4.09, "segregation_energy_eV": {"r2SCAN": -0.009, "HSE06": -0.01, "PBEsol": -0.01}}, "sites": [{"height_ang": -0.95, "segregation_energy_eV": {"r2SCAN": 0.016, "HSE06": 0.019, "PBEsol": 0.023}, "r2SCAN": {"without_the_guest": {"stacking": "cubic", "neighbours_ang": "4 C at 1.884"}, "neighbours_ang": "4 C at 1.681", "move_off_the_site_ang": 0.0, "bader_charge_e": 0.1, "gap_on_a_mesh_that_misses_the_band_edges_eV": 2.43}}, {"height_ang": 1.57, "segregation_energy_eV": {"r2SCAN": 0.038, "HSE06": 0.037, "PBEsol": 0.043}, "r2SCAN": {"without_the_guest": {"stacking": "hexagonal", "neighbours_ang": "3 C at 1.885, 1 C at 1.893"}, "neighbours_ang": "3 C at 1.679, 1 C at 1.697", "move_off_the_site_ang": 0.01, "bader_charge_e": 0.1, "gap_on_a_mesh_that_misses_the_band_edges_eV": 2.42}}, {"height_ang": -3.46, "segregation_energy_eV": {"r2SCAN": 0.009}, "r2SCAN": {"without_the_guest": {"stacking": "cubic", "neighbours_ang": "3 C at 1.883, 1 C at 1.888"}, "neighbours_ang": "4 C at 1.681", "move_off_the_site_ang": 0.0, "bader_charge_e": 0.1, "gap_on_a_mesh_that_misses_the_band_edges_eV": 2.43}}, {"height_ang": 4.09, "segregation_energy_eV": {"r2SCAN": -0.009, "HSE06": -0.01, "PBEsol": -0.01}, "r2SCAN": {"without_the_guest": {"stacking": "cubic", "neighbours_ang": "4 C at 1.884"}, "neighbours_ang": "4 C at 1.676", "move_off_the_site_ang": 0.01, "bader_charge_e": 0.1, "gap_on_a_mesh_that_misses_the_band_edges_eV": 2.4}}, {"height_ang": -13.53, "role": "the reference", "stands_at_eV": 0.0, "r2SCAN": {"without_the_guest": {"stacking": "cubic", "neighbours_ang": "4 C at 1.884"}, "neighbours_ang": "4 C at 1.677", "move_off_the_site_ang": 0.01, "bader_charge_e": 0.1, "gap_on_a_mesh_that_misses_the_band_edges_eV": 2.38}}, {"height_ang": 14.15, "segregation_energy_eV": {"r2SCAN": 0.044}, "r2SCAN": {"without_the_guest": {"stacking": "hexagonal", "neighbours_ang": "3 C at 1.885, 1 C at 1.892"}, "neighbours_ang": "3 C at 1.679, 1 C at 1.697", "move_off_the_site_ang": 0.01, "bader_charge_e": 0.1, "gap_on_a_mesh_that_misses_the_band_edges_eV": 2.4}}], "relaxation_volume_at_the_reference_from_the_cell's_pressure_r2SCAN_ang3": -9.7, "clean_fault_r2SCAN": {"energy_mJ_per_m2": -3.8, "expansion_along_the_normal_ang": -0.014, "volume_for_each_site_ang3": 10.31}, "perfect_crystal_r2SCAN": {"space_group": "P6_3mc (186)", "unstrained_cell_to_which_the_indices_refer": {"a_ang": 3.076, "b_ang": 3.076, "c_ang": 10.071, "alpha": 90.0, "beta": 90.0, "gamma": 120.0}, "bulk_modulus_at_fixed_shape_and_sites_GPa": 228, "unstrained_gap_on_its_own_denser_mesh_eV": 2.61}, "structures_r2SCAN": {"about": "The atoms are those nearest the guest, in Å from it, with z along the fault's normal.", "cell_ang": [[9.228, -5.328, 0.0], [0.0, 10.655, 0.0], [-1.538, -0.888, 30.199]], "at_a_height_of_-0.95_ang": ["C 0.000 0.000 0.000", "C -0.001 0.001 1.680", "C -1.373 -0.792 -0.559", "C 0.000 1.586 -0.558", "C 1.373 -0.792 -0.559", "Si 0.000 1.735 -2.477", "Si -1.502 -0.867 -2.478", "Si 1.502 -0.868 -2.478", "Si -0.001 -1.757 2.462", "Si 1.522 0.879 2.462", "Si -1.523 0.879 2.463", "Si -1.502 -2.629 0.006", "Si 1.526 2.616 0.007", "Si 3.028 0.015 0.006", "Si 1.502 -2.629 0.006", "Si -3.028 0.014 0.006", "Si -1.526 2.616 0.006"], "at_the_reference": ["C 0.000 0.000 0.000", "C -0.001 0.000 1.677", "C -1.368 0.790 -0.562", "C 0.000 -1.580 -0.562", "C 1.368 0.790 -0.562", "Si 1.521 -0.879 2.459", "Si -1.523 -0.879 2.459", "Si -0.001 1.757 2.459", "Si 1.501 2.629 0.002", "Si 3.027 -0.015 0.002", "Si -1.527 -2.615 0.002", "Si 1.526 -2.615 0.002", "Si -3.028 -0.015 0.002", "Si -1.501 2.629 0.002", "Si -1.503 0.867 -2.488", "Si 1.502 0.867 -2.489", "Si 0.000 -1.735 -2.488", "C 0.000 0.000 -3.173"]}, "run_times": ["r²SCAN relaxation of the perfect crystal, in VASP (8 atoms): 614 s on 16 vCPUs (AMD EPYC).", "r²SCAN relaxation of a fault, with single points of it and of the perfect crystal, in VASP (24 atoms): 585 s on 32 vCPUs (AMD EPYC).", "a search of a guest's sites and forms on the learned potential PET-MAD (288 atoms): 163 s on 16 vCPUs (AMD EPYC).", "r²SCAN runs of the wide cell without a guest, in VASP, 2 runs (288 atoms): 793 to 6,563 s each on 32 vCPUs (AMD EPYC).", "r²SCAN relaxation and single point of a guest at one site, in VASP, 6 runs (288 atoms): 2,493 to 6,140 s each on 32 vCPUs (AMD EPYC, Intel Xeon).", "HSE06 single points on r²SCAN's structures, in VASP, 4 runs (288 atoms): 2,017 to 2,940 s each on 32 vCPUs (AMD EPYC, Intel Xeon).", "PBEsol search for the perfect crystal's volume, in VASP (8 atoms): 41 s on 16 vCPUs (AMD EPYC).", "PBEsol single points on r²SCAN's structures, in VASP, 4 runs (288 atoms): 393 to 533 s each on 32 vCPUs (AMD EPYC)."]}